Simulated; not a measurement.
{"series": "Interstitials at the 1/2⟨110⟩ 60° dislocation in Rh", "what_changes": "the defect", "about": "These values are gathered from the members' own records, and the series may have further members that aren't given here. A pair of members is compared in the methods that have both. The methods disagree on it if two put it in opposite orders, each by more than any stated margin, and it's otherwise too close to tell if one is within that margin. Signs are counted likewise. A percentage is null where the mean size is within the margin. Agreement between methods doesn't show that they're right.", "quantities": [{"quantity": "the binding energy at the best place found, in eV (positive for attraction)", "methods_and_checks": ["Plane-wave PAW DFT, on periodic arrays of dislocations 1 to 4 nm apart. PBEsol relaxed the structures, or RPBE those of Fe, Co and Ni, and the other methods are single points. This kind of calculation narrowly missed its check against measurements. r²SCAN gave 9 of 13 bindings within a factor of 1.5 (median error 18%), while H in Al, N in Fe, O in Ta and Ag in Al were 36 to 70% too weak. Differences between like cases had 13 of 16 signs right, but a median error of 53%, where 50% was allowed. That covers only the hosts Al, Fe, Ni, Cu, Ag, Ta and W."], "members": [{"member": "H"}, {"member": "He"}, {"member": "B", "PBEsol": 0.8}, {"member": "C"}, {"member": "N"}, {"member": "O"}, {"member": "F"}, {"member": "S"}, {"member": "Cl"}, {"member": "Rh", "note": "Its record lists doubts."}]}]}